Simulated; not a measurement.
{"series": "Thermal ALD on Mo₅Si₃(110) from MoF6", "what_changes": "the co-reactant", "about": "These values are gathered from the members' own records, and the series may have further members that aren't given here. A pair of members is compared in the methods that have both. The methods disagree on it if two put it in opposite orders, each by more than any stated margin, and it's otherwise too close to tell if one is within that margin. Signs are counted likewise. A percentage is null where the mean size is within the margin. Agreement between methods doesn't show that they're right.", "quantities": [{"quantity": "the width of the film's window of self-limited growth up to 400 °C, in K (25 for each temperature in it)", "methods_and_checks": ["Our own mean-field simulations of thermal ALD on one face of the film, every 25 °C from 50 to 650 °C, with rate constants from plane-wave DFT: rev-vdW-DF2's structures and vibrations, and each functional's single points. Doses are 10 Pa of the precursor for 2 s and 100 Pa of each co-reactant for 10 s. optB88-vdW is close kin to rev-vdW-DF2, and RPBE has no dispersion, which can give a molecule a false barrier to landing. The model has only the film's own surface and buries free carbon only where a quantity says so, so it can miss the decomposition that ends a real window. It assumes that by-products never return, so that an uphill cycle can run, that a dose of Si or B limits itself, and that just one layer of a compound film can react in a cycle, and mixes freely. It also assumes that H and a co-reactant's own species don't crowd the precursor's, though in DFT's layers they do. Many windows rest on that, so a note gives rev-vdW-DF2's value with shared crowding where it differs. Each cycle has its own list of steps, whose choice can change a carbon-bearing precursor's growth hundreds of times, and decide whether there is any. A full layer can jam, since a step's products need their whole size in it, which can give a false lack of growth. Growth can be very sensitive to those sizes: making one residue 7% smaller cut one cycle's a hundredfold, and giving fragments that differ only in H their own sizes, in place of one, moved some onsets by over 200 K, in several functionals alike. Growth counts as the film's where it's near its composition, the precursor doesn't go on depositing with its residues, and no one foreign solid stays favoured, with over one atom a nm² of its foreign elements on the face, through all the doses (in unlimited growth, the precursor's) of the last cycle, or of most of the last ones where they swing. One usually is after some dose, so a real film may be impure. Growth doesn't count as self-limited where a longer dose of the precursor, or of a co-reactant with Al or Zn, was found to raise the deposit steeply, to several layers. All four functionals put every checked deposition from a halide, a carbonyl or RuO4 too far uphill, by about half of its enthalpy's mean size, so a lack of growth, or etching, may be false even where they agree. This model missed our pass mark against published processes (70% of each outcome right, and temperatures within 50 K, better than guessing their median and 75% in order). So did an earlier version, whose cases guided its changes. It ran at its own doses, on flat faces, and is fitted to no case, but wasn't built blind to any. Growth counted, self-limited or not, at any temperature that the paper tried, unless one foreign solid stayed favoured. The figures are rev-vdW-DF2's. Its new cases are too few for a pass. Of 6 processes that grew the metal, it grew it in 3, but all of those are just old cases with one more dose. In 6 that grew an oxide or a nitride, it grew no metal, but nothing else either. For 7 precursors, its temperatures of decomposition were a mean 219 K from the published ones (42% of the absolute temperature; +162 K with its sign), or 120 K (23%; +40 K) if their carbon can become graphite, against 85 K for guessing their median. Many of the published ones are only upper bounds, and one is disputed. On the old cases, which are no test of the changes, it grew the metal in 19 of the 24 that did (RPBE in 4, and rev-vdW-DF2 in 2 if every adsorbate crowds every other), and wrongly in 3 of the 11 that didn't. It was off by 78 K (16%; +58 K) in 18 lowest reported temperatures of growth, against 47 K for guessing, and by 267 K (50%; +255 K) in 8 of decomposition, or 126 K (24%; +37 K) with graphite, against 86 K. Temperatures outside 50 to 650 °C count as those ends, and without graphite 9 of the 15 precursors didn't decompose below 650 °C. Most of the processes that grew the metal burn the ligands of Ru, Rh or Ir, and none confirms the model's growth from a chloride, or of a silicide or an aluminide. The model also missed our pass mark on published processes for Co, Cu, Ni, Pt, W and four nitrides, with no silicide or aluminide among them. They were listed beforehand, but the model was then changed after runs on closely related cycles, and a few weren't calculated. In rev-vdW-DF2 it grew the metal in 13 of 15 that did (7 if every adsorbate crowds every other, and 4 in RPBE), though two of those were only a Cu precursor's own decomposition. The count stayed at 13 until more of nitrogen's steps were added, which made it 14, but that came after these results had been seen, so the gain is no test. It grew the metal in just 2 of 12 more that had been set aside as poorer tests. It grew a conducting nitride in 2 of 10 that did, and only from 450 °C. Of 28 that gave an oxide, another nitride or nothing, it wrongly grew the conductor in 11 (4 with that crowding), and nothing in 14. With O₂ or O₃ as the only co-reactant, all 12 processes of Co, Cu, Ni and W really gave oxides, but it gave the metal in 7. It was off by a mean 122 K (23% of the absolute temperature; +89 K with its sign) in 11 lowest reported temperatures of growth, most of all on the nitrides, against 79 K for guessing their median. In 11 temperatures of decomposition, many only bounds and none on Cu or Ni, it was off by 264 K (51%; +264 K), or 135 K (26%; +84 K) with graphite, against 66 K. Those figures count as 650 °C the 2 that didn't grow below that, and the 7 that didn't decompose (1 with graphite)."], "members": [{"member": "Si2Cl6 and then H2", "note": "Near or below the simulated amounts of F*, DFT's layers rebuild the face or react, so their saturation is unsure, and a real face may go on reacting.", "rev-vdW-DF2": 0.0, "r²SCAN+rVV10": 0.0, "optB88-vdW": 0.0, "RPBE": 0.0}, {"member": "Si2H6", "note": "MoF5 leaves as fast as its vapour pressure in the model allows at 50 to 75 °C in r²SCAN+rVV10. That rate is an upper bound, and the pressure can be several powers of ten off, so any etching, onset or end of growth there is unsure. In rev-vdW-DF2 at 300 to 400 °C a dose converts or removes nearly all of the main solid in the one layer within reach, so with a deeper reach it might go on. Near or below the simulated amounts of F*, DFT's layers rebuild the face or react, so their saturation is unsure, and a real face may go on reacting.", "rev-vdW-DF2": 0.0, "r²SCAN+rVV10": 0.0, "optB88-vdW": 0.0, "RPBE": 0.0}, {"member": "Si3H8", "note": "MoF5 leaves as fast as its vapour pressure in the model allows at 50 to 75 °C in r²SCAN+rVV10. That rate is an upper bound, and the pressure can be several powers of ten off, so any etching, onset or end of growth there is unsure. In rev-vdW-DF2 at 300 to 400 °C a dose converts or removes nearly all of the main solid in the one layer within reach, so with a deeper reach it might go on. Near or below the simulated amounts of F*, DFT's layers rebuild the face or react, so their saturation is unsure, and a real face may go on reacting.", "rev-vdW-DF2": 0.0, "r²SCAN+rVV10": 0.0, "optB88-vdW": 0.0, "RPBE": 0.0}, {"member": "SiCl4 and then H2", "note": "Near or below the simulated amounts of F*, DFT's layers rebuild the face or react, so their saturation is unsure, and a real face may go on reacting.", "rev-vdW-DF2": 0.0, "r²SCAN+rVV10": 0.0, "optB88-vdW": 0.0, "RPBE": 0.0}, {"member": "SiH2Cl2", "note": "Whether the film grows up to 400 °C in rev-vdW-DF2 is reversed if a metal atom can join or leave the film with one halogen, as at a kink. In rev-vdW-DF2 at 250 to 400 °C a dose converts or removes nearly all of the main solid in the one layer within reach, so with a deeper reach it might go on. Near or below the simulated amounts of F*, DFT's layers rebuild the face or react, so their saturation is unsure, and a real face may go on reacting.", "rev-vdW-DF2": 0.0, "r²SCAN+rVV10": 0.0, "optB88-vdW": 0.0, "RPBE": 25.0}, {"member": "SiH2I2", "note": "In rev-vdW-DF2 at 300 to 400 °C a dose converts or removes nearly all of the main solid in the one layer within reach, so with a deeper reach it might go on. Near or below the simulated amounts of F*, DFT's layers rebuild the face or react, so their saturation is unsure, and a real face may go on reacting.", "rev-vdW-DF2": 0.0, "r²SCAN+rVV10": 0.0, "optB88-vdW": 0.0, "RPBE": 0.0}, {"member": "SiH3CH3", "note": "MoF5 leaves as fast as its vapour pressure in the model allows at 50 to 75 °C in r²SCAN+rVV10; 50 °C in optB88-vdW. That rate is an upper bound, and the pressure can be several powers of ten off, so any etching, onset or end of growth there is unsure. At 250 °C in optB88-vdW the cycles don't settle, but swing, and their mean is given. Such swings need the model's uniform layer, and may not be real. In rev-vdW-DF2 at 325 to 400 °C a dose converts or removes nearly all of the main solid in the one layer within reach, so with a deeper reach it might go on. Near or below the simulated amounts of F*, DFT's layers rebuild the face or react, so their saturation is unsure, and a real face may go on reacting.", "rev-vdW-DF2": 0.0, "r²SCAN+rVV10": 0.0, "optB88-vdW": 0.0, "RPBE": 0.0}, {"member": "SiH3Cl", "note": "MoF5 leaves as fast as its vapour pressure in the model allows at 50 to 75 °C in r²SCAN+rVV10. That rate is an upper bound, and the pressure can be several powers of ten off, so any etching, onset or end of growth there is unsure. At 325 °C in optB88-vdW the cycles don't settle, but swing, and their mean is given. Such swings need the model's uniform layer, and may not be real. In rev-vdW-DF2 at 275 to 400 °C a dose converts or removes nearly all of the main solid in the one layer within reach, so with a deeper reach it might go on. Near or below the simulated amounts of F*, DFT's layers rebuild the face or react, so their saturation is unsure, and a real face may go on reacting.", "rev-vdW-DF2": 0.0, "r²SCAN+rVV10": 0.0, "optB88-vdW": 0.0, "RPBE": 0.0}, {"member": "SiH3N(CH3)2", "note": "In rev-vdW-DF2 at 350 to 400 °C a dose converts or removes nearly all of the main solid in the one layer within reach, so with a deeper reach it might go on. Near or below the simulated amounts of F*, DFT's layers rebuild the face or react, so their saturation is unsure, and a real face may go on reacting.", "rev-vdW-DF2": 0.0, "r²SCAN+rVV10": 0.0, "optB88-vdW": 0.0, "RPBE": 0.0}, {"member": "SiH4", "note": "MoF5 leaves as fast as its vapour pressure in the model allows at 50 to 75 °C in r²SCAN+rVV10. That rate is an upper bound, and the pressure can be several powers of ten off, so any etching, onset or end of growth there is unsure. In rev-vdW-DF2 at 300 to 400 °C a dose converts or removes nearly all of the main solid in the one layer within reach, so with a deeper reach it might go on. Near or below the simulated amounts of F*, DFT's layers rebuild the face or react, so their saturation is unsure, and a real face may go on reacting.", "rev-vdW-DF2": 0.0, "r²SCAN+rVV10": 0.0, "optB88-vdW": 0.0, "RPBE": 0.0}, {"member": "SiH4 and then H2", "note": "MoF5 leaves as fast as its vapour pressure in the model allows at 50 to 75 °C in r²SCAN+rVV10. That rate is an upper bound, and the pressure can be several powers of ten off, so any etching, onset or end of growth there is unsure. In rev-vdW-DF2 at 300 to 400 °C a dose converts or removes nearly all of the main solid in the one layer within reach, so with a deeper reach it might go on. Near or below the simulated amounts of F*, DFT's layers rebuild the face or react, so their saturation is unsure, and a real face may go on reacting.", "rev-vdW-DF2": 0.0, "r²SCAN+rVV10": 0.0, "optB88-vdW": 0.0, "RPBE": 0.0}, {"member": "SiHCl3 and then H2", "note": "Near or below the simulated amounts of F*, DFT's layers rebuild the face or react, so their saturation is unsure, and a real face may go on reacting.", "rev-vdW-DF2": 0.0, "r²SCAN+rVV10": 0.0, "optB88-vdW": 0.0, "RPBE": 0.0}], "agreement": {"margin": 25.0, "all methods but RPBE": {"on_each_member's_sign": {"agree": 0, "disagree": 0, "too_close_to_tell": 12}, "on_each_pair's_order": {"agree": 0, "disagree": 0, "too_close_to_tell": 66}}, "all methods": {"on_each_member's_sign": {"agree": 0, "disagree": 0, "too_close_to_tell": 12}, "on_each_pair's_order": {"agree": 0, "disagree": 0, "too_close_to_tell": 66}}, "r²SCAN+rVV10 against rev-vdW-DF2": {"on_each_member's_sign": {"agree": 0, "disagree": 0, "too_close_to_tell": 12}, "on_each_pair's_order": {"agree": 0, "disagree": 0, "too_close_to_tell": 66}, "mean_difference": 0.0, "mean_absolute_difference_as_percent_of_the_mean_size": null, "mean_absolute_difference_in_changes_between_members_as_percent_of_their_mean_size": null}, "optB88-vdW against rev-vdW-DF2": {"on_each_member's_sign": {"agree": 0, "disagree": 0, "too_close_to_tell": 12}, "on_each_pair's_order": {"agree": 0, "disagree": 0, "too_close_to_tell": 66}, "mean_difference": 0.0, "mean_absolute_difference_as_percent_of_the_mean_size": null, "mean_absolute_difference_in_changes_between_members_as_percent_of_their_mean_size": null}, "RPBE against rev-vdW-DF2": {"on_each_member's_sign": {"agree": 0, "disagree": 0, "too_close_to_tell": 12}, "on_each_pair's_order": {"agree": 0, "disagree": 0, "too_close_to_tell": 66}, "mean_difference": 2.08, "mean_absolute_difference_as_percent_of_the_mean_size": null, "mean_absolute_difference_in_changes_between_members_as_percent_of_their_mean_size": null}}}]}